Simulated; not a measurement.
{"material": "Pm-3m K₃OI(100) on I4/mmm Rb₂HgO₂(110)", "family": "junctions of semiconductors and insulators", "design": {"substrate": "Rb2HgO2", "film": "K3OI", "fit": 1}, "method": "One abrupt interface between two stoichiometric slabs in vacuum, at 0 K, with the film strained to the substrate. Indices are on the axes of each space group's standard setting. Each crystal was relaxed beforehand in r²SCAN+rVV10 in VASP. The learned potential PET-MAD ranked its faces and endings, and with D3 chose the arrangement, and but for magnetic metals and some other magnets set the film's thinning and inner displacements and each slab's far face, which DFT holds as they are. r²SCAN+rVV10 in our DFT code (PAW, 480 eV, dipole correction) relaxed up to 6 Å on each side of the interface, and the same atoms of each slab alone, for up to three pairs of endings. The values are those of the pair with the highest work of separation less the cost of its two cuts, which is the potential's less what the bare slabs gain in DFT. Band edges are those of the unstrained bulk crystals in HSE06, plus any spin–orbit shift from r²SCAN in VASP, lined up by the atoms' potentials in each slab's middle, and followed to the interface along any field there.", "check_against_measurements": {"summary": "The valence offsets were compared with published measurements on 103 pairs, whatever face was measured, and the conduction offsets on 40, many of them derived from measured gaps. They were 0.91 and 0.93 eV off (root mean square). Half of the valence offsets were within 0.38 eV, but 19 missed by over 1 eV, and the worst by 3.9 eV. Sorted afterwards, those with a face that is said to be made neutral by a partly filled plane, or with a warning of a field, did no better than predicting no change, and those with a gap of over 6 eV were about 1.2 eV off. The work and the dipole are unchecked. About a fifth of the library was added after this comparison: most of its magnets, ordered alloys and semimetals, every crystal of over 24 atoms, and those with Pr, Nd or a noble gas.", "properties": {"valence offset": {"bar": "missed, with a mean error in a change of 0.92 eV, against a bar of 0.35 and 1.76 for predicting no change", "least_change_taken_as_resolved": "0.95 eV"}, "conduction offset": {"bar": "missed, with a mean error in a change of 0.70 eV, against a bar of 0.35 and 1.42 for predicting no change", "least_change_taken_as_resolved": "0.95 eV"}}}, "known_limit": "Our DFT code often warns that a k-mesh, which is shifted off Γ, lacks the crystal's symmetry. For 107 bulk crystals with that warning, the HSE06 gaps were within 0.1 eV of VASP's. Its effect on the slabs is untested.", "warnings": ["Nothing tests how far the two crystals would react in time, or whether this interface could be grown. Other faces, endings or oxygen contents can give very different values."], "substrate": {"formula": "Rb2HgO2", "space_group": "I4/mmm", "lattice_lengths_A": [4.087, 4.087, 14.263], "face": "(110)", "cells_in_the_ending": 1, "outer_planes_before_relaxing": "Rb₂HgO₂, Rb₂HgO₂ at 2.9 Å", "on_the_relaxed_bare_face": "each element's outermost atom lies at a depth of 0.0 Å for Rb, 0.1 Å for Hg and 0.1 Å for O", "hse06_gap_eV": 3.39, "r2scan_rvv10_gap_without_spin_orbit_coupling_eV": 2.46, "spin_orbit_coupling_included": true, "bare_ionisation_energy_eV": 4.93, "bare_electron_affinity_eV": 1.53}, "film": {"formula": "K3OI", "space_group": "Pm-3m", "lattice_lengths_A": [5.258, 5.258, 5.258], "face": "(100)", "cells_in_the_ending": 1, "outer_planes_before_relaxing": "K₂O, KI at 2.6 Å", "on_the_relaxed_bare_face": "each element's outermost atom lies at a depth of 0.0 Å for K, 0.3 Å for O and 2.8 Å for I", "note": "The lattice lengths are the unstrained crystal's, and the bare levels the strained film's.", "hse06_gap_eV": 2.36, "r2scan_rvv10_gap_without_spin_orbit_coupling_eV": 1.57, "spin_orbit_coupling_included": true, "bare_ionisation_energy_eV": 3.21, "bare_electron_affinity_eV": 0.86}, "fit": "3 cells of K₃OI(100) on 2 of Rb₂HgO₂(110), with [011] along [1-1-1], in 82.4 Å² and 130 atoms; the film is strained by +4.1% and −4.5% in the plane and +0.4% along its normal", "values": {"valence_offset_eV": 1.83, "conduction_offset_eV": 0.79, "work_of_separation_J_per_m2": 0.46, "shortest_distance_across_A": 2.84, "interface_dipole_eV": 0.12, "alignment": "staggered (type II), with the lower conduction edge in Rb₂HgO₂ and the higher valence edge in K₃OI"}, "standard_errors": {}, "definitions": {"valence_offset_eV": "The film's valence edge less the substrate's.", "conduction_offset_eV": "The film's conduction edge less the substrate's.", "work_of_separation_J_per_m2": "The energy to part the interface into two relaxed slabs, with the film still strained.", "shortest_distance_across_A": "The shortest distance between an atom of the substrate and one of the film.", "interface_dipole_eV": "How far joining raises the film's levels against the substrate's, from where a common vacuum level puts them."}, "search": ["the learned potential PET-MAD, with D3's dispersion, relaxed 32 placings of 2 pairs of endings, and has a work of separation of 0.57 J/m² for this one", "Rb₂HgO₂ ends, before relaxing and in one cell of its face, in Rb₂HgO₂, Rb₂HgO₂ at 2.9 Å", "K₃OI ends, before relaxing and in one cell of its face, in K₂O, KI at 2.6 Å"], "other_endings": ["in the same DFT with K₃OI ending in KI, K₂O at 2.6 Å, which ranks 0.17 J/m² behind: valence offset +1.73 eV, conduction offset +0.69 eV, dipole +0.49 eV and work of separation 0.29 J/m², with a bare ionisation energy of 3.69 eV for K₃OI and K–O nearest across (its joined cell's furthest atom, of I, moved 0.32 Å)"], "bonding": "shortest distance across 2.84 Å (O–Rb, the film's atom first); contacts within 1.17 times their covalent radii and 0.7 Å of both atoms' shortest: O–Rb 2.4 per nm² at 2.84 Å, K–O 7.3 per nm² at 2.85–3.09 Å, K–Hg 2.4 per nm² at 3.20 Å, K–Rb 4.9 per nm² at 3.23–3.27 Å", "structure": {"cell_A": [[2.89, 7.131, 0.0], [-8.67, 7.131, 0.0], [0.0, 0.0, 51.84]], "symbols": "Rb Rb Hg O O Rb Rb Hg O O Rb Rb Hg O O Rb Rb Hg O O Rb Rb Hg O O Rb Rb Hg O O Rb Rb Hg O O Rb Rb Hg O O Rb Rb Hg O O Rb Rb Hg O O Rb Rb Hg O O Rb Rb Hg O O Rb Rb Hg O O Rb Rb Hg O O K I K K O K I K K O K I K K O K I K K O K I K K O K I K K O K I K K O K I K K O K I K K O K I K K O K I K K O K I K K O", "substrate_atoms": 70, "positions_from_the_learned_potential_A": [[-0.0, 4.7, 6.61], [-5.78, 9.56, 6.61], [2.89, 7.13, 6.67], [-0.01, 1.97, 6.68], [-5.78, 12.29, 6.68], [-5.78, 11.87, 9.54], [-0.0, 2.4, 9.54], [-5.78, 7.13, 9.48], [-5.79, 9.1, 9.47], [-0.0, 5.16, 9.48], [-0.0, 4.74, 12.42], [-5.78, 9.52, 12.42], [0.0, 0.0, 12.42], [-0.0, 1.98, 12.42], [-5.78, 12.28, 12.42], [-5.78, 11.88, 15.31], [0.0, 2.39, 15.31], [-5.78, 7.13, 15.31], [-5.78, 9.12, 15.31], [0.0, 5.15, 15.31], [-0.0, 4.74, 18.2], [-5.78, 9.52, 18.2], [0.0, 0.0, 18.2], [-0.0, 1.98, 18.2], [-5.78, 12.28, 18.2], [-5.76, 11.9, 21.04], [-0.04, 2.39, 21.09], [-5.77, 7.12, 21.1], [-5.86, 9.09, 21.11], [0.03, 5.15, 21.16], [0.23, 4.73, 24.06], [-5.78, 9.49, 23.85], [0.02, 0.06, 24.07], [-0.13, 2.01, 24.4], [-5.57, 12.36, 23.9], [-2.89, 11.83, 6.61], [-2.89, 2.43, 6.61], [-2.89, 7.13, 6.67], [-2.9, 9.1, 6.68], [-2.89, 5.16, 6.68], [-2.89, 4.74, 9.54], [-2.89, 9.53, 9.54], [-0.0, 7.13, 9.48], [-0.01, 9.1, 9.47], [-5.78, 5.16, 9.48], [-2.89, 11.88, 12.42], [-2.89, 2.39, 12.42], [-2.89, 7.13, 12.42], [-2.89, 9.12, 12.42], [-2.89, 5.15, 12.42], [-2.89, 4.74, 15.31], [-2.89, 9.52, 15.31], [0.0, 7.13, 15.31], [-0.0, 9.12, 15.31], [-5.78, 5.15, 15.31], [-2.89, 11.88, 18.2], [-2.89, 2.39, 18.2], [-2.89, 7.13, 18.2], [-2.89, 9.12, 18.2], [-2.89, 5.15, 18.2], [-2.83, 4.72, 21.09], [-2.9, 9.49, 21.04], [0.01, 7.12, 21.15], [-0.02, 9.09, 21.15], [-5.68, 5.15, 21.13], [-5.76, 4.76, 23.85], [-0.22, 9.5, 24.05], [-2.88, 7.03, 24.07], [-3.08, 9.0, 23.9], [-2.73, 5.09, 24.41], [-0.95, 9.48, 45.23], [-2.4, 5.91, 45.15], [0.01, 7.11, 42.64], [-3.36, 8.29, 42.64], [-0.95, 9.48, 42.7], [-0.95, 9.48, 40.04], [-2.4, 5.92, 40.04], [-0.0, 7.1, 37.4], [-3.36, 8.29, 37.4], [-0.95, 9.49, 37.4], [-0.95, 9.48, 34.76], [-2.4, 5.92, 34.76], [-0.0, 7.1, 32.12], [-3.36, 8.29, 32.12], [-0.95, 9.49, 32.12], [-0.95, 9.55, 29.47], [-2.37, 5.97, 29.58], [-0.04, 7.09, 26.94], [-3.38, 8.78, 26.72], [-0.89, 9.53, 26.93], [-5.77, 7.1, 45.23], [-4.33, 10.67, 45.15], [-4.81, 4.73, 42.64], [-5.29, 13.05, 42.64], [-5.77, 7.11, 42.7], [-5.77, 7.11, 40.04], [-4.32, 10.67, 40.04], [-4.82, 4.73, 37.4], [-5.28, 13.05, 37.4], [-5.77, 7.11, 37.4], [-5.77, 7.11, 34.76], [-4.32, 10.67, 34.76], [-4.82, 4.73, 32.12], [-5.28, 13.05, 32.12], [-5.77, 7.11, 32.12], [-5.77, 7.11, 29.38], [-4.33, 10.67, 29.59], [-4.24, 5.04, 26.75], [-5.28, 12.61, 26.74], [-5.77, 7.11, 26.78], [0.97, 4.72, 45.23], [-0.48, 1.16, 45.15], [-6.73, 9.48, 42.64], [-1.43, 3.54, 42.64], [0.98, 4.73, 42.7], [0.97, 4.73, 40.04], [-0.47, 1.16, 40.04], [-6.75, 9.48, 37.4], [-1.43, 3.54, 37.4], [0.98, 4.73, 37.4], [0.97, 4.73, 34.76], [-0.47, 1.16, 34.76], [-6.75, 9.48, 32.12], [-1.43, 3.54, 32.12], [0.98, 4.73, 32.12], [0.96, 4.67, 29.47], [-0.5, 1.1, 29.56], [-7.28, 9.18, 26.75], [-1.43, 3.51, 26.6], [0.91, 4.68, 26.94]], "relaxed_positions_A": [[-0.0, 4.7, 6.61], [-5.78, 9.56, 6.61], [2.89, 7.13, 6.67], [-0.01, 1.97, 6.68], [-5.78, 12.29, 6.68], [-5.78, 11.87, 9.54], [-0.0, 2.4, 9.54], [-5.78, 7.13, 9.48], [-5.79, 9.1, 9.47], [-0.0, 5.16, 9.48], [0.0, 4.74, 12.42], [-5.78, 9.52, 12.42], [0.0, 0.0, 12.42], [0.0, 1.98, 12.42], [-5.78, 12.28, 12.42], [-5.78, 11.88, 15.31], [0.0, 2.39, 15.31], [-5.78, 7.13, 15.31], [-5.78, 9.12, 15.31], [0.0, 5.15, 15.31], [0.0, 4.74, 18.2], [-5.78, 9.52, 18.2], [0.0, 0.0, 18.2], [0.0, 1.98, 18.2], [-5.78, 12.28, 18.2], [-5.77, 11.88, 21.05], [-0.04, 2.4, 21.15], [-5.78, 7.13, 21.08], [-5.85, 9.09, 21.08], [0.02, 5.16, 21.1], [0.24, 4.76, 24.09], [-5.78, 9.47, 23.88], [0.04, 0.07, 24.02], [-0.1, 2.02, 24.31], [-5.58, 12.37, 23.83], [-2.89, 11.83, 6.61], [-2.89, 2.43, 6.61], [-2.89, 7.13, 6.67], [-2.9, 9.1, 6.68], [-2.89, 5.16, 6.68], [-2.89, 4.74, 9.54], [-2.89, 9.53, 9.54], [-0.0, 7.13, 9.48], [-0.01, 9.1, 9.47], [-5.78, 5.16, 9.48], [-2.89, 11.88, 12.42], [-2.89, 2.39, 12.42], [-2.89, 7.13, 12.42], [-2.89, 9.12, 12.42], [-2.89, 5.15, 12.42], [-2.89, 4.74, 15.31], [-2.89, 9.52, 15.31], [0.0, 7.13, 15.31], [0.0, 9.12, 15.31], [-5.78, 5.15, 15.31], [-2.89, 11.88, 18.2], [-2.89, 2.39, 18.2], [-2.89, 7.13, 18.2], [-2.89, 9.12, 18.2], [-2.89, 5.15, 18.2], [-2.84, 4.72, 21.15], [-2.9, 9.5, 21.06], [0.0, 7.12, 21.1], [-0.01, 9.09, 21.1], [-5.7, 5.16, 21.09], [-5.77, 4.78, 23.89], [-0.23, 9.47, 24.08], [-2.92, 7.03, 24.02], [-3.08, 9.0, 23.83], [-2.77, 5.09, 24.31], [-0.96, 9.47, 45.17], [-2.41, 5.91, 45.09], [0.01, 7.1, 42.58], [-3.36, 8.29, 42.58], [-0.95, 9.48, 42.64], [-0.96, 9.48, 39.98], [-2.4, 5.91, 39.98], [-0.01, 7.1, 37.34], [-3.36, 8.29, 37.34], [-0.95, 9.48, 37.34], [-0.96, 9.48, 34.7], [-2.4, 5.91, 34.7], [-0.01, 7.1, 32.06], [-3.36, 8.29, 32.06], [-0.95, 9.48, 32.06], [-0.95, 9.56, 29.45], [-2.37, 5.97, 29.48], [-0.01, 7.1, 27.02], [-3.38, 8.72, 26.69], [-0.9, 9.53, 26.84], [-5.77, 7.1, 45.17], [-4.33, 10.66, 45.09], [-4.81, 4.72, 42.58], [-5.29, 13.04, 42.58], [-5.77, 7.1, 42.64], [-5.77, 7.1, 39.98], [-4.33, 10.67, 39.98], [-4.82, 4.72, 37.34], [-5.29, 13.04, 37.34], [-5.77, 7.11, 37.34], [-5.77, 7.1, 34.7], [-4.33, 10.67, 34.7], [-4.82, 4.72, 32.06], [-5.29, 13.04, 32.06], [-5.77, 7.11, 32.06], [-5.77, 7.11, 29.35], [-4.33, 10.67, 29.49], [-4.26, 5.02, 26.73], [-5.28, 12.64, 26.7], [-5.77, 7.1, 26.59], [0.97, 4.72, 45.17], [-0.48, 1.16, 45.09], [-6.74, 9.48, 42.58], [-1.44, 3.53, 42.58], [0.97, 4.73, 42.64], [0.97, 4.73, 39.98], [-0.47, 1.16, 39.98], [-6.75, 9.48, 37.34], [-1.43, 3.54, 37.34], [0.97, 4.73, 37.34], [0.97, 4.73, 34.7], [-0.47, 1.16, 34.7], [-6.75, 9.48, 32.06], [-1.43, 3.54, 32.06], [0.97, 4.73, 32.06], [0.97, 4.66, 29.45], [-0.51, 1.1, 29.47], [-7.27, 9.2, 26.74], [-1.43, 3.53, 26.62], [0.91, 4.69, 26.84]], "largest_force_eV_per_A": 0.019}, "run_times": ["structure search with the learned potential PET-MAD and D3 (130 atoms): 200 s on 16 vCPUs (AMD EPYC).", "r²SCAN+rVV10 potentials and edges of a bulk crystal in our DFT code, 2 runs (5 atoms): 5 to 9 s each on 16 vCPUs (AMD EPYC).", "HSE06 band edges of a bulk crystal in our DFT code, 2 runs (5 atoms): 8 to 16 s each on 16 vCPUs (AMD EPYC, Intel Xeon).", "r²SCAN+rVV10 relaxation of a slab in our DFT code, 5 runs (60 to 130 atoms): 30 to 802 s each on 16 vCPUs (AMD EPYC, Intel Xeon).", "r²SCAN+rVV10 single point of a slab in our DFT code, 5 runs (60 to 130 atoms): 29 to 145 s each on 16 vCPUs (AMD EPYC, Intel Xeon)."]}